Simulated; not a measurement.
{"step": "Al(C2H5)2F* → Al(C2H5)F* + C2H5*", "face": "RuAl(100)", "method": "r²SCAN+rVV10 single points in two plane-wave PAW programs, our DFT code and VASP 6.6.1 (at 600 eV, mostly on its GW or hard potentials, with real-space projectors and from a rough start in RPBE), on a saddle and the minima on its two sides, as rev-vdW-DF2 made them from a learned potential's path. They share the slab of 84 atoms, the k-mesh and the smearing. Both values are without spin, so that they can be compared. rev-vdW-DF2 found no moment at the saddle, though r²SCAN may have a lower, magnetic state. The minima needn't be the lowest states of the reactants and products, and a star marks what is adsorbed. This tests the programs, and says nothing of the functional's own error.", "bonded": {"before": "Al to 4 Al and 1 Ru; C to 1 Al; F to 1 Al", "top": "Al to 2 Al; C to 1 Al; F to 1 Al", "after": "Al to 2 Al; C to 1 Al; F to 1 Al"}, "top_above_the_minimum_before_it_eV": {"our DFT code": 1.16, "VASP": 1.167, "difference": "0.007 eV, 0.6% of their mean size"}, "top_above_the_minimum_after_it_eV": {"our DFT code": 0.065, "VASP": 0.059, "difference": "0.006 eV, of values near zero"}, "run_times": ["r²SCAN+rVV10 single point on a slab in our DFT code, with a search for lower electronic states, 3 runs (100 atoms): 126 to 218 s each on 16 vCPUs (AMD EPYC)."]}